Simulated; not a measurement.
{"series": "Wet etching by F⁻ with NH₄⁺, with 3 further water molecules: Si–H, with SiH₃ or OSiH₃ on the centre", "what_changes": "the number of OSiH₃ groups on the centre", "about": "These values are gathered from the members' own records, and the series may have further members that aren't given here. A pair of members is compared in the methods that have both. The methods disagree on it if two put it in opposite orders, each by more than any stated margin, and it's otherwise too close to tell if one is within that margin. Signs are counted likewise. A percentage is null where the mean size is within the margin. Agreement between methods doesn't show that they're right.", "quantities": [{"quantity": "the free-energy barrier at 25 °C, in kJ/mol, as the largest rise from the separate reactants, their complex or an intermediate", "methods_and_checks": ["Each cluster is a free molecule, whose name gives the bond that breaks after a dash, or as atoms 1 and 2 of its SMILES, and one step's rate isn't a film's etch rate. The functionals' values are def2-TZVPD single points by PySCF 2.15.1, in SMD water unless another continuum is named, on B3LYP-D4's structures, which a learned potential proposed, and with B3LYP-D4's vibrations. Any CCSD(T) is Psi4 1.11's DLPNO, with MP2's correction to the basis limit and ωB97M-V's solvation. The separate reactants are the cluster alone, and the etchant with its waters, each at 1 mol/L but for water, which is pure. Every method's barrier is along the path whose top is the lowest found by ωB97M-V, though it may start from a minimum beside that path, and every method's highest free energy is on that same path, which needn't be the lowest by the other methods. These calculations missed their check against measurements. ωB97M-V's barriers are 13 kJ/mol (17%) off on average for molecules in water, and order 49 of 53 clearly different pairs rightly, but its differences are about as far off as the measured ones are large. Against films' etch rates it's 27 kJ/mol (30%) off for Si, Ge and their compounds, and 44 (54%) too low for metals' oxides. It orders only 24 of 35 clear pairs of films rightly, and wrongly makes nitride faster than silica in dilute HF, and Ge slower than Si in H₂O₂.", "The etchant's parts start together, and the cost of bringing them together from a dilute bath is left out."], "members": [{"member": "Si(SiH₃)₃–H", "note": "Associative. Its zero leaves out the coming together of F⁻ and NH₄⁺ from a dilute bath, whose free energy is −6 kJ/mol by ωB97M-V at 1 mol/L, from three waters round each.", "ωB97M-V": 112.4, "PBE0-D3(BJ)": 106.8, "r²SCAN-D4": 99.6, "LC-ωPBE-D3(BJ)": 119.2, "ωB97M-V in C-PCM": 110.0}, {"member": "Si(OSiH₃)(SiH₃)₂–H", "note": "Associative. Its zero leaves out the coming together of F⁻ and NH₄⁺ from a dilute bath, whose free energy is −6 kJ/mol by ωB97M-V at 1 mol/L, from three waters round each.", "ωB97M-V": 86.9, "PBE0-D3(BJ)": 78.7, "r²SCAN-D4": 70.2, "LC-ωPBE-D3(BJ)": 92.7, "ωB97M-V in C-PCM": 82.2}, {"member": "Si(OSiH₃)₂(SiH₃)–H", "note": "Associative. Its zero leaves out the coming together of F⁻ and NH₄⁺ from a dilute bath, whose free energy is −6 kJ/mol by ωB97M-V at 1 mol/L, from three waters round each.", "ωB97M-V": 74.9, "PBE0-D3(BJ)": 67.4, "r²SCAN-D4": 58.4, "LC-ωPBE-D3(BJ)": 80.3, "ωB97M-V in C-PCM": 71.0}, {"member": "Si(OSiH₃)₃–H", "note": "Associative. Its zero leaves out the coming together of F⁻ and NH₄⁺ from a dilute bath, whose free energy is −6 kJ/mol by ωB97M-V at 1 mol/L, from three waters round each.", "ωB97M-V": 89.5, "PBE0-D3(BJ)": 81.7, "r²SCAN-D4": 73.0, "LC-ωPBE-D3(BJ)": 94.9, "ωB97M-V in C-PCM": 84.9}], "agreement": {"margin": 4.0, "all methods": {"on_each_member's_sign": {"agree": 4, "disagree": 0}, "on_each_pair's_order": {"agree": 5, "disagree": 0, "too_close_to_tell": 1}}, "PBE0-D3(BJ) against ωB97M-V": {"on_each_member's_sign": {"agree": 4, "disagree": 0}, "on_each_pair's_order": {"agree": 5, "disagree": 0, "too_close_to_tell": 1}, "mean_difference": -7.28, "mean_absolute_difference_as_percent_of_the_mean_size": 8.0, "mean_absolute_difference_in_changes_between_members_as_percent_of_their_mean_size": 7.0}, "r²SCAN-D4 against ωB97M-V": {"on_each_member's_sign": {"agree": 4, "disagree": 0}, "on_each_pair's_order": {"agree": 5, "disagree": 0, "too_close_to_tell": 1}, "mean_difference": -15.6, "mean_absolute_difference_as_percent_of_the_mean_size": 17.2, "mean_absolute_difference_in_changes_between_members_as_percent_of_their_mean_size": 10.2}, "LC-ωPBE-D3(BJ) against ωB97M-V": {"on_each_member's_sign": {"agree": 4, "disagree": 0}, "on_each_pair's_order": {"agree": 5, "disagree": 0, "too_close_to_tell": 1}, "mean_difference": 5.85, "mean_absolute_difference_as_percent_of_the_mean_size": 6.4, "mean_absolute_difference_in_changes_between_members_as_percent_of_their_mean_size": 4.0}, "ωB97M-V in C-PCM against ωB97M-V": {"on_each_member's_sign": {"agree": 4, "disagree": 0}, "on_each_pair's_order": {"agree": 5, "disagree": 0, "too_close_to_tell": 1}, "mean_difference": -3.9, "mean_absolute_difference_as_percent_of_the_mean_size": 4.3, "mean_absolute_difference_in_changes_between_members_as_percent_of_their_mean_size": 6.6}}}, {"quantity": "the path's highest free energy above the separate reactants at 25 °C, in kJ/mol", "methods_and_checks": ["Each cluster is a free molecule, whose name gives the bond that breaks after a dash, or as atoms 1 and 2 of its SMILES, and one step's rate isn't a film's etch rate. The functionals' values are def2-TZVPD single points by PySCF 2.15.1, in SMD water unless another continuum is named, on B3LYP-D4's structures, which a learned potential proposed, and with B3LYP-D4's vibrations. Any CCSD(T) is Psi4 1.11's DLPNO, with MP2's correction to the basis limit and ωB97M-V's solvation. The separate reactants are the cluster alone, and the etchant with its waters, each at 1 mol/L but for water, which is pure. Every method's barrier is along the path whose top is the lowest found by ωB97M-V, though it may start from a minimum beside that path, and every method's highest free energy is on that same path, which needn't be the lowest by the other methods. These calculations missed their check against measurements. ωB97M-V's barriers are 13 kJ/mol (17%) off on average for molecules in water, and order 49 of 53 clearly different pairs rightly, but its differences are about as far off as the measured ones are large. Against films' etch rates it's 27 kJ/mol (30%) off for Si, Ge and their compounds, and 44 (54%) too low for metals' oxides. It orders only 24 of 35 clear pairs of films rightly, and wrongly makes nitride faster than silica in dilute HF, and Ge slower than Si in H₂O₂.", "The etchant's parts start together, and the cost of bringing them together from a dilute bath is left out."], "members": [{"member": "Si(SiH₃)₃–H", "ωB97M-V": 112.4, "PBE0-D3(BJ)": 106.8, "r²SCAN-D4": 99.6, "LC-ωPBE-D3(BJ)": 119.2, "ωB97M-V in C-PCM": 110.0}, {"member": "Si(OSiH₃)(SiH₃)₂–H", "ωB97M-V": 86.9, "PBE0-D3(BJ)": 78.7, "r²SCAN-D4": 70.2, "LC-ωPBE-D3(BJ)": 92.7, "ωB97M-V in C-PCM": 82.2}, {"member": "Si(OSiH₃)₂(SiH₃)–H", "ωB97M-V": 74.9, "PBE0-D3(BJ)": 67.4, "r²SCAN-D4": 58.4, "LC-ωPBE-D3(BJ)": 80.3, "ωB97M-V in C-PCM": 71.0}, {"member": "Si(OSiH₃)₃–H", "ωB97M-V": 89.5, "PBE0-D3(BJ)": 81.7, "r²SCAN-D4": 73.0, "LC-ωPBE-D3(BJ)": 94.9, "ωB97M-V in C-PCM": 84.9}], "agreement": {"margin": 4.0, "all methods": {"on_each_member's_sign": {"agree": 4, "disagree": 0}, "on_each_pair's_order": {"agree": 5, "disagree": 0, "too_close_to_tell": 1}}, "PBE0-D3(BJ) against ωB97M-V": {"on_each_member's_sign": {"agree": 4, "disagree": 0}, "on_each_pair's_order": {"agree": 5, "disagree": 0, "too_close_to_tell": 1}, "mean_difference": -7.28, "mean_absolute_difference_as_percent_of_the_mean_size": 8.0, "mean_absolute_difference_in_changes_between_members_as_percent_of_their_mean_size": 7.0}, "r²SCAN-D4 against ωB97M-V": {"on_each_member's_sign": {"agree": 4, "disagree": 0}, "on_each_pair's_order": {"agree": 5, "disagree": 0, "too_close_to_tell": 1}, "mean_difference": -15.6, "mean_absolute_difference_as_percent_of_the_mean_size": 17.2, "mean_absolute_difference_in_changes_between_members_as_percent_of_their_mean_size": 10.2}, "LC-ωPBE-D3(BJ) against ωB97M-V": {"on_each_member's_sign": {"agree": 4, "disagree": 0}, "on_each_pair's_order": {"agree": 5, "disagree": 0, "too_close_to_tell": 1}, "mean_difference": 5.85, "mean_absolute_difference_as_percent_of_the_mean_size": 6.4, "mean_absolute_difference_in_changes_between_members_as_percent_of_their_mean_size": 4.0}, "ωB97M-V in C-PCM against ωB97M-V": {"on_each_member's_sign": {"agree": 4, "disagree": 0}, "on_each_pair's_order": {"agree": 5, "disagree": 0, "too_close_to_tell": 1}, "mean_difference": -3.9, "mean_absolute_difference_as_percent_of_the_mean_size": 4.3, "mean_absolute_difference_in_changes_between_members_as_percent_of_their_mean_size": 6.6}}}]}